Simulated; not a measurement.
{"material": "P3m1 CuScS₂(11-20) on F-43m InP(110)", "family": "junctions of semiconductors and insulators", "design": {"substrate": "InP", "film": "CuScS2", "fit": 1}, "method": "One abrupt interface between two stoichiometric slabs in vacuum, at 0 K, with the film strained to the substrate. Indices are on the axes of each space group's standard setting. Each crystal was relaxed beforehand in r²SCAN+rVV10 in VASP. The learned potential PET-MAD ranked its faces and endings, and with D3 chose the arrangement, and but for magnetic metals and some other magnets set the film's thinning and inner displacements and each slab's far face, which DFT holds as they are. r²SCAN+rVV10 in our DFT code (PAW, 480 eV, dipole correction) relaxed up to 6 Å on each side of the interface, and the same atoms of each slab alone, for up to three pairs of endings. The values are those of the pair with the highest work of separation less the cost of its two cuts, which is the potential's less what the bare slabs gain in DFT. Band edges are those of the unstrained bulk crystals in HSE06, plus any spin–orbit shift from r²SCAN in VASP, lined up by the atoms' potentials in each slab's middle, and followed to the interface along any field there.", "check_against_measurements": {"summary": "The valence offsets were compared with published measurements on 103 pairs, whatever face was measured, and the conduction offsets on 40, many of them derived from measured gaps. They were 0.91 and 0.93 eV off (root mean square). Half of the valence offsets were within 0.38 eV, but 19 missed by over 1 eV, and the worst by 3.9 eV. Sorted afterwards, those with a face that is said to be made neutral by a partly filled plane, or with a warning of a field, did no better than predicting no change, and those with a gap of over 6 eV were about 1.2 eV off. The work and the dipole are unchecked. About a fifth of the library was added after this comparison: most of its magnets, ordered alloys and semimetals, every crystal of over 24 atoms, and those with Pr, Nd or a noble gas.", "properties": {"valence offset": {"bar": "missed, with a mean error in a change of 0.92 eV, against a bar of 0.35 and 1.76 for predicting no change", "least_change_taken_as_resolved": "0.95 eV"}, "conduction offset": {"bar": "missed, with a mean error in a change of 0.70 eV, against a bar of 0.35 and 1.42 for predicting no change", "least_change_taken_as_resolved": "0.95 eV"}}}, "known_limit": "Our DFT code often warns that a k-mesh, which is shifted off Γ, lacks the crystal's symmetry. For 107 bulk crystals with that warning, the HSE06 gaps were within 0.1 eV of VASP's. Its effect on the slabs is untested.", "warnings": ["Nothing tests whether the two crystals would react, or whether this interface could be grown. Other faces, endings or oxygen contents can give very different values."], "caution": "Some of these results are doubtful; see the notes after them.", "substrate": {"formula": "InP", "space_group": "F-43m", "lattice_lengths_A": [5.886, 5.886, 5.886], "face": "(110)", "cells_in_the_ending": 1, "outer_planes_before_relaxing": "InP, InP at 2.1 Å", "hse06_gap_eV": 1.38, "r2scan_rvv10_gap_without_spin_orbit_coupling_eV": 1.06, "spin_orbit_coupling_included": true, "bare_ionisation_energy_eV": 5.62, "bare_electron_affinity_eV": 4.24}, "film": {"formula": "CuScS2", "space_group": "P3m1", "lattice_lengths_A": [3.725, 3.725, 5.982], "face": "(11-20)", "cells_in_the_ending": 1, "outer_planes_before_relaxing": "CuScS₂, CuScS₂ at 1.9 Å", "note": "The lattice lengths are the unstrained crystal's, and the bare levels the strained film's.", "hse06_gap_eV": 1.85, "r2scan_rvv10_gap_without_spin_orbit_coupling_eV": 1.05, "spin_orbit_coupling_included": true, "bare_ionisation_energy_eV": 5.51, "bare_electron_affinity_eV": 3.66}, "fit": "2 cells of CuScS₂(11-20) on 3 of InP(110), with [0001] along [001], in 73.5 Å² and 162 atoms; the film is strained by −1.6% and −3.2% in the plane and +2.1% along its normal", "values": {"valence_offset_eV": 0.28, "conduction_offset_eV": 0.75, "work_of_separation_J_per_m2": 0.65, "shortest_distance_across_A": 2.22, "interface_dipole_eV": 0.18, "alignment": "staggered (type II), with the lower conduction edge in InP and the higher valence edge in CuScS₂"}, "standard_errors": {}, "definitions": {"valence_offset_eV": "The film's valence edge less the substrate's.", "conduction_offset_eV": "The film's conduction edge less the substrate's.", "work_of_separation_J_per_m2": "The energy to part the interface into two relaxed slabs, with the film still strained.", "shortest_distance_across_A": "The shortest distance between an atom of the substrate and one of the film.", "interface_dipole_eV": "How far joining raises the film's levels against the substrate's, from where a common vacuum level puts them."}, "search": ["the learned potential PET-MAD, with D3's dispersion, relaxed 32 placings, and has a work of separation of 0.68 J/m² for this one", "InP ends, before relaxing and in one cell of its face, in InP, InP at 2.1 Å", "CuScS₂ ends, before relaxing and in one cell of its face, in CuScS₂, CuScS₂ at 1.9 Å"], "other_endings": [], "bonding": "shortest distance across 2.22 Å (Cu–P, the film's atom first); contacts within 1.17 times their covalent radii and 0.7 Å of both atoms' shortest: Cu–P 2.7 per nm² at 2.22–2.28 Å, S–In 2.7 per nm² at 2.59–2.61 Å, Sc–P 2.7 per nm² at 2.71–2.90 Å, Sc–In 1.4 per nm² at 3.32 Å", "structure": {"cell_A": [[0.0, 5.886, 0.0], [-12.486, 0.0, 0.0], [0.0, 0.0, 60.48]], "symbols": "In P In P In P In P In P In P In P In P In P In P In P In P In P In P In P In P In P In P In P In P In P In P In P In P In P In P In P In P In P In P In P In P In P Cu Sc S S Cu Sc S S Cu Sc S S Cu Sc S S Cu Sc S S Cu Sc S S Cu Sc S S Cu Sc S S Cu Sc S S Cu Sc S S Cu Sc S S Cu Sc S S Cu Sc S S Cu Sc S S Cu Sc S S Cu Sc S S Cu Sc S S Cu Sc S S Cu Sc S S Cu Sc S S Cu Sc S S Cu Sc S S Cu Sc S S Cu Sc S S", "substrate_atoms": 66, "positions_from_the_learned_potential_A": [[-8.33, 5.47, 8.6], [-6.24, 4.23, 7.94], [-6.24, 2.93, 10.16], [-8.32, 1.47, 10.26], [-8.32, 5.87, 12.35], [-6.24, 4.38, 12.29], [-6.24, 2.94, 14.4], [-8.32, 1.47, 14.4], [-8.32, 0.0, 16.48], [-6.24, 4.41, 16.48], [-6.24, 2.94, 18.56], [-8.32, 1.47, 18.56], [-8.32, 0.0, 20.64], [-6.24, 4.41, 20.64], [-6.24, 2.94, 22.72], [-8.32, 1.47, 22.72], [-8.39, 5.85, 24.75], [-6.22, 4.48, 24.7], [-6.23, 2.84, 26.59], [-8.36, 1.56, 26.73], [-8.13, 0.04, 28.67], [-6.39, 4.12, 28.7], [-4.16, 5.47, 8.6], [-2.08, 4.23, 7.94], [-2.08, 2.93, 10.16], [-4.16, 1.47, 10.26], [-4.16, 5.87, 12.35], [-2.08, 4.38, 12.29], [-2.08, 2.94, 14.4], [-4.16, 1.47, 14.4], [-4.16, 0.0, 16.48], [-2.08, 4.41, 16.48], [-2.08, 2.94, 18.56], [-4.16, 1.47, 18.56], [-4.16, 0.0, 20.64], [-2.08, 4.41, 20.64], [-2.08, 2.94, 22.72], [-4.16, 1.47, 22.72], [-4.08, 5.85, 24.74], [-2.04, 4.36, 24.89], [-2.08, 2.89, 27.01], [-4.14, 1.38, 26.88], [-4.26, 5.39, 28.55], [-2.07, 4.22, 29.25], [-0.0, 5.47, 8.6], [-10.41, 4.23, 7.94], [-10.4, 2.93, 10.16], [-12.48, 1.47, 10.26], [-12.48, 5.87, 12.35], [-10.4, 4.38, 12.29], [-10.41, 2.94, 14.4], [0.0, 1.47, 14.4], [0.0, 0.0, 16.48], [-10.41, 4.41, 16.48], [-10.41, 2.94, 18.56], [0.0, 1.47, 18.56], [0.0, 0.0, 20.64], [-10.41, 4.41, 20.64], [-10.41, 2.94, 22.72], [0.0, 1.47, 22.72], [-12.49, 0.06, 24.87], [-10.46, 4.39, 24.83], [-10.41, 3.07, 27.03], [-12.46, 1.5, 27.04], [-0.05, 5.82, 29.08], [-10.25, 4.63, 29.05], [-10.04, 2.88, 51.8], [-0.09, 5.53, 52.04], [-10.58, 0.89, 52.54], [-8.3, 4.12, 52.44], [-1.23, 3.24, 50.52], [-9.47, 5.56, 50.64], [-1.12, 1.02, 50.35], [-11.5, 3.95, 50.44], [-10.5, 3.16, 48.52], [-0.07, 5.51, 48.49], [-10.44, 0.94, 48.57], [-8.39, 4.01, 48.54], [-1.15, 3.19, 46.65], [-9.44, 5.53, 46.65], [-1.09, 0.97, 46.65], [-11.5, 3.99, 46.65], [-10.52, 3.19, 44.75], [-0.07, 5.53, 44.75], [-10.46, 0.97, 44.75], [-8.38, 3.99, 44.75], [-1.15, 3.19, 42.85], [-9.44, 5.53, 42.85], [-1.09, 0.97, 42.85], [-11.5, 3.99, 42.85], [-10.52, 3.19, 40.95], [-0.07, 5.53, 40.95], [-10.46, 0.97, 40.95], [-8.38, 3.99, 40.95], [-1.15, 3.19, 39.05], [-9.44, 5.53, 39.05], [-1.09, 0.97, 39.05], [-11.5, 3.99, 39.05], [-10.52, 3.19, 37.15], [-0.07, 5.53, 37.15], [-10.46, 0.97, 37.15], [-8.38, 3.99, 37.15], [-1.13, 3.16, 35.28], [-9.42, 5.5, 35.24], [-1.11, 0.95, 35.26], [-11.52, 4.0, 35.31], [-10.49, 3.11, 33.48], [-0.06, 5.52, 33.36], [-10.43, 0.9, 33.31], [-8.36, 3.94, 33.33], [-1.31, 3.17, 31.15], [-9.61, 5.18, 31.57], [-1.07, 0.94, 31.25], [-11.67, 3.88, 31.73], [-3.8, 2.88, 51.8], [-6.34, 5.53, 52.04], [-4.34, 0.89, 52.54], [-2.06, 4.12, 52.44], [-7.47, 3.24, 50.52], [-3.23, 5.56, 50.64], [-7.37, 1.02, 50.35], [-5.25, 3.95, 50.44], [-4.26, 3.16, 48.52], [-6.31, 5.51, 48.49], [-4.19, 0.94, 48.57], [-2.14, 4.01, 48.54], [-7.4, 3.19, 46.65], [-3.2, 5.53, 46.65], [-7.33, 0.97, 46.65], [-5.26, 3.99, 46.65], [-4.27, 3.19, 44.75], [-6.32, 5.53, 44.75], [-4.21, 0.97, 44.75], [-2.14, 3.99, 44.75], [-7.4, 3.19, 42.85], [-3.2, 5.53, 42.85], [-7.33, 0.97, 42.85], [-5.26, 3.99, 42.85], [-4.27, 3.19, 40.95], [-6.32, 5.53, 40.95], [-4.21, 0.97, 40.95], [-2.14, 3.99, 40.95], [-7.4, 3.19, 39.05], [-3.2, 5.53, 39.05], [-7.33, 0.97, 39.05], [-5.26, 3.99, 39.05], [-4.27, 3.19, 37.15], [-6.32, 5.53, 37.15], [-4.21, 0.97, 37.15], [-2.14, 3.99, 37.15], [-7.41, 3.16, 35.25], [-3.23, 5.51, 35.27], [-7.31, 0.94, 35.2], [-5.3, 4.01, 35.28], [-4.27, 3.18, 33.44], [-6.37, 5.57, 33.18], [-4.21, 0.96, 33.31], [-2.11, 3.91, 33.37], [-6.63, 2.78, 30.46], [-3.1, 5.34, 31.68], [-7.64, 0.92, 31.08], [-5.18, 4.05, 31.6]], "relaxed_positions_A": [[-8.33, 5.47, 8.6], [-6.24, 4.23, 7.94], [-6.24, 2.93, 10.16], [-8.32, 1.47, 10.26], [-8.32, 5.87, 12.35], [-6.24, 4.38, 12.29], [-6.24, 2.94, 14.4], [-8.32, 1.47, 14.4], [-8.32, 0.0, 16.48], [-6.24, 4.41, 16.48], [-6.24, 2.94, 18.56], [-8.32, 1.47, 18.56], [-8.32, 0.0, 20.64], [-6.24, 4.41, 20.64], [-6.24, 2.94, 22.72], [-8.32, 1.47, 22.72], [-8.4, 5.85, 24.77], [-6.22, 4.49, 24.68], [-6.22, 2.85, 26.58], [-8.36, 1.57, 26.72], [-8.12, 0.05, 28.68], [-6.41, 4.11, 28.69], [-4.16, 5.47, 8.6], [-2.08, 4.23, 7.94], [-2.08, 2.93, 10.16], [-4.16, 1.47, 10.26], [-4.16, 5.87, 12.35], [-2.08, 4.38, 12.29], [-2.08, 2.94, 14.4], [-4.16, 1.47, 14.4], [-4.16, 0.0, 16.48], [-2.08, 4.41, 16.48], [-2.08, 2.94, 18.56], [-4.16, 1.47, 18.56], [-4.16, 0.0, 20.64], [-2.08, 4.41, 20.64], [-2.08, 2.94, 22.72], [-4.16, 1.47, 22.72], [-4.08, 5.86, 24.76], [-2.04, 4.36, 24.88], [-2.09, 2.9, 27.02], [-4.15, 1.37, 26.89], [-4.27, 5.37, 28.6], [-2.06, 4.22, 29.26], [-0.0, 5.47, 8.6], [-10.41, 4.23, 7.94], [-10.4, 2.93, 10.16], [-12.48, 1.47, 10.26], [-12.48, 5.87, 12.35], [-10.4, 4.38, 12.29], [-10.41, 2.94, 14.4], [0.0, 1.47, 14.4], [0.0, 0.0, 16.48], [-10.41, 4.41, 16.48], [-10.41, 2.94, 18.56], [0.0, 1.47, 18.56], [0.0, 0.0, 20.64], [-10.41, 4.41, 20.64], [-10.41, 2.94, 22.72], [0.0, 1.47, 22.72], [-12.49, 0.06, 24.88], [-10.47, 4.39, 24.83], [-10.41, 3.08, 27.04], [-12.46, 1.51, 27.03], [-0.07, 5.83, 29.09], [-10.26, 4.65, 29.04], [-10.05, 2.87, 51.82], [-0.1, 5.52, 52.06], [-10.59, 0.89, 52.56], [-8.31, 4.11, 52.46], [-1.23, 3.24, 50.54], [-9.48, 5.56, 50.65], [-1.13, 1.01, 50.37], [-11.5, 3.95, 50.46], [-10.5, 3.16, 48.54], [-0.07, 5.51, 48.51], [-10.44, 0.94, 48.59], [-8.39, 4.0, 48.56], [-1.16, 3.19, 46.67], [-9.44, 5.52, 46.67], [-1.09, 0.96, 46.67], [-11.51, 3.98, 46.67], [-10.52, 3.19, 44.77], [-0.08, 5.52, 44.77], [-10.46, 0.96, 44.77], [-8.39, 3.98, 44.77], [-1.16, 3.19, 42.87], [-9.44, 5.52, 42.87], [-1.09, 0.96, 42.87], [-11.51, 3.98, 42.87], [-10.52, 3.19, 40.97], [-0.08, 5.52, 40.97], [-10.46, 0.96, 40.97], [-8.39, 3.98, 40.97], [-1.16, 3.19, 39.07], [-9.44, 5.52, 39.07], [-1.09, 0.96, 39.07], [-11.51, 3.98, 39.07], [-10.52, 3.19, 37.17], [-0.08, 5.52, 37.17], [-10.46, 0.96, 37.17], [-8.39, 3.98, 37.17], [-1.15, 3.17, 35.29], [-9.42, 5.48, 35.28], [-1.11, 0.95, 35.27], [-11.52, 3.98, 35.32], [-10.49, 3.1, 33.47], [-0.04, 5.51, 33.38], [-10.41, 0.89, 33.33], [-8.36, 3.92, 33.34], [-1.31, 3.16, 31.14], [-9.59, 5.18, 31.61], [-1.05, 0.93, 31.27], [-11.66, 3.87, 31.74], [-3.8, 2.87, 51.82], [-6.34, 5.52, 52.06], [-4.34, 0.89, 52.56], [-2.06, 4.11, 52.46], [-7.47, 3.24, 50.54], [-3.23, 5.56, 50.65], [-7.37, 1.01, 50.37], [-5.26, 3.95, 50.46], [-4.26, 3.16, 48.54], [-6.32, 5.51, 48.51], [-4.2, 0.94, 48.59], [-2.15, 4.0, 48.56], [-7.4, 3.19, 46.67], [-3.2, 5.52, 46.67], [-7.34, 0.96, 46.67], [-5.26, 3.98, 46.67], [-4.28, 3.19, 44.77], [-6.32, 5.52, 44.77], [-4.22, 0.96, 44.77], [-2.14, 3.98, 44.77], [-7.4, 3.19, 42.87], [-3.2, 5.52, 42.87], [-7.34, 0.96, 42.87], [-5.26, 3.98, 42.87], [-4.28, 3.19, 40.97], [-6.32, 5.52, 40.97], [-4.22, 0.96, 40.97], [-2.14, 3.98, 40.97], [-7.4, 3.19, 39.07], [-3.2, 5.52, 39.07], [-7.34, 0.96, 39.07], [-5.26, 3.98, 39.07], [-4.28, 3.19, 37.17], [-6.32, 5.52, 37.17], [-4.22, 0.96, 37.17], [-2.14, 3.98, 37.17], [-7.41, 3.16, 35.27], [-3.21, 5.49, 35.3], [-7.32, 0.94, 35.22], [-5.29, 4.0, 35.29], [-4.25, 3.19, 33.46], [-6.35, 5.51, 33.25], [-4.21, 0.96, 33.35], [-2.1, 3.91, 33.37], [-6.65, 2.76, 30.43], [-3.12, 5.36, 31.71], [-7.62, 0.9, 31.1], [-5.17, 4.02, 31.6]], "largest_force_eV_per_A": 0.06}, "notes_on_the_results": {"warnings": ["In the slab of CuScS₂, the elements' potentials have shifted from the bulk's by amounts that differ by 0.36 eV, and their mean places its edges.", "The joined cell has rearranged, moving an atom of Cu in CuScS₂ by 1.4 Å, and another search could end elsewhere."]}, "run_times": ["structure search with the learned potential PET-MAD and D3 (162 atoms): 289 s on 16 vCPUs (AMD EPYC).", "r²SCAN+rVV10 potentials and edges of a bulk crystal in our DFT code, 2 runs (2 to 4 atoms): 6 to 13 s each on 16 vCPUs (AMD EPYC, Intel Xeon).", "HSE06 band edges of a bulk crystal in our DFT code, 2 runs (2 to 4 atoms): 11 to 19 s each on 16 vCPUs (Intel Xeon).", "r²SCAN+rVV10 relaxation of a slab in our DFT code, 3 runs (66 to 162 atoms): 74 to 376 s each on 16 vCPUs (AMD EPYC).", "r²SCAN+rVV10 single point of a slab in our DFT code, 3 runs (66 to 162 atoms): 25 to 538 s each on 16 vCPUs (AMD EPYC, Intel Xeon)."]}